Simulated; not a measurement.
{"material": "Pnnm NiSb₂(010) on P6₃/mmc GaS(0001)", "family": "metals on semiconductors and insulators", "design": {"substrate": "GaS", "film": "NiSb2", "fit": 1}, "method": "One abrupt interface between two stoichiometric slabs in vacuum, at 0 K, with the film strained to the substrate. Indices are on the axes of each space group's standard setting. Each crystal was relaxed beforehand in r²SCAN+rVV10 in VASP. The learned potential PET-MAD ranked its faces and endings, and with D3 chose the arrangement, and but for magnetic metals and some other magnets set the film's thinning and inner displacements and each slab's far face, which DFT holds as they are. r²SCAN+rVV10 in our DFT code (PAW, 480 eV, dipole correction) relaxed up to 6 Å on each side of the interface, and the same atoms of each slab alone, for up to three pairs of endings. The values are those of the pair with the highest work of separation less the cost of its two cuts, which is the potential's less what the bare slabs gain in DFT. Band edges are those of the unstrained bulk crystals in HSE06, plus any spin–orbit shift from r²SCAN in VASP, lined up by the atoms' potentials in each slab's middle, and followed to the interface along any field there.", "check_against_measurements": {"summary": "The barriers were compared with published measurements on 249 pairs, whatever face was measured and with a pair's two barriers related by its measured gap, and were 0.45 eV off for electrons and 0.53 for holes (root mean square), with the largest misses on wide gaps. Their differences between two substrates under one metal beat predicting none, though for electrons only narrowly without the gaps of over 5 eV, but those between two metals on one substrate didn't: they were 0.44 eV off against 0.38, though 70% of those measured at 0.2 eV or more had the right sign. The works were compared with those of 62 pairs, mostly from liquid drops on ceramics or glass and then raised by 28% (the median by which the solid metals' calculated surface energies exceed their liquids' measured surface tensions), and were 0.76 J/m² too high on average, most of all on nitrides, SiC and diamond, and their differences were worse than predicting none (1.04 against 0.54 J/m²). The dipole is unchecked. Where two metals' barriers were calculated to differ by 0.65 eV or more, the measured difference was typically a third of that, so a ranking of metals is the calculation's, and may not hold in real contacts. The 25 electron barriers that were calculated at 0.6 eV or less, with 1.5 eV or more for holes, were 0.5 eV too low on average. About a fifth of the library was added after this comparison: most of its magnets, ordered alloys and semimetals, every crystal of over 24 atoms, and those with Pr, Nd or a noble gas. Eleven electron barriers with those metals, seven of them Cr's, were then 0.77 eV off, or 0.43 without Cr on BN, which was 2.2 eV too low. Three more were stopped unfinished.", "properties": {"electron barrier": {"bar": "missed, with an error in a change of substrate of 0.63 eV, against a bar of 0.40 and 1.31 for predicting no change", "least_change_taken_as_resolved": "0.65 eV"}, "hole barrier": {"bar": "missed, with an error in a change of substrate of 0.80 eV, against a bar of 0.40 and 1.71 for predicting no change", "least_change_taken_as_resolved": "0.8 eV"}}, "failed": {"a barrier's change between two metals on one substrate": "an error of 0.44 eV, against a bar of 0.40 and 0.38 for predicting no change", "work of separation": "an error in a change of 1.04 J/m², against a bar of 0.45 and 0.54 for predicting no change"}}, "known_limit": "Against measurements of liquid metals on crystals with a gap, this method's works of separation did worse than predicting no change. They are those of ideal, clean faces, and can be many times the measured ones, above all on diamond, SiC and nitrides.", "warnings": ["Nothing tests how far the two crystals would react in time, or whether this interface could be grown. Other faces, endings or oxygen contents can give very different values."], "substrate": {"formula": "GaS", "space_group": "P6_3/mmc", "lattice_lengths_A": [3.578, 3.578, 15.471], "face": "(0001)", "cells_in_the_ending": 1, "outer_planes_before_relaxing": "S, Ga at 1.1 Å", "on_the_relaxed_bare_face": "each element's outermost atom lies at a depth of 0.0 Å for S and 1.1 Å for Ga", "hse06_gap_eV": 2.28, "r2scan_rvv10_gap_without_spin_orbit_coupling_eV": 1.82, "spin_orbit_coupling_included": true, "bare_ionisation_energy_eV": 6.06, "bare_electron_affinity_eV": 3.79}, "film": {"formula": "NiSb2", "space_group": "Pnnm", "lattice_lengths_A": [5.172, 6.294, 3.848], "face": "(010)", "cells_in_the_ending": 1, "outer_planes_before_relaxing": "Sb, Ni at 0.9 Å, Sb at 1.8 Å", "on_the_relaxed_bare_face": "each element's outermost atom lies at a depth of 0.0 Å for Sb and 1.1 Å for Ni", "note": "The lattice lengths are the unstrained crystal's, and the bare levels the strained film's.", "bare_work_function_eV": 4.76}, "fit": "4 cells of NiSb₂(010) on 7 of GaS(0001), with [101] along [1-100], in 77.6 Å² and 132 atoms; the film is strained by +2.0% and −4.4% in the plane and +1.4% along its normal", "values": {"electron_barrier_eV": 0.79, "hole_barrier_eV": 1.49, "work_of_separation_J_per_m2": 0.24, "shortest_distance_across_A": 3.38, "interface_dipole_eV": 0.19}, "standard_errors": {}, "definitions": {"electron_barrier_eV": "The substrate's conduction edge less the Fermi level.", "hole_barrier_eV": "The Fermi level less the substrate's valence edge.", "work_of_separation_J_per_m2": "The energy to part the interface into two relaxed slabs, with the film still strained.", "shortest_distance_across_A": "The shortest distance between an atom of the substrate and one of the film.", "interface_dipole_eV": "How far joining raises the film's levels against the substrate's, from where a common vacuum level puts them."}, "search": ["the learned potential PET-MAD, with D3's dispersion, relaxed 32 placings, and has a work of separation of 0.25 J/m² for this one", "GaS ends, before relaxing and in one cell of its face, in S, Ga at 1.1 Å", "NiSb₂ ends, before relaxing and in one cell of its face, in Sb, Ni at 0.9 Å, Sb at 1.8 Å"], "other_endings": [], "bonding": "shortest distance across 3.38 Å (Sb–S, the film's atom first); contacts within 1.17 times their covalent radii and 0.7 Å of both atoms' shortest: none", "structure": {"cell_A": [[0.0, 6.198, 0.0], [-12.524, -3.099, 0.0], [0.0, 0.0, 48.0]], "symbols": "S Ga Ga S S Ga Ga S S Ga Ga S S Ga Ga S S Ga Ga S S Ga Ga S S Ga Ga S S Ga Ga S S Ga Ga S S Ga Ga S S Ga Ga S S Ga Ga S S Ga Ga S S Ga Ga S S Ga Ga S S Ga Ga S S Ga Ga S S Ga Ga S S Ga Ga S S Ga Ga S S Ga Ga S Sb Ni Sb Sb Ni Sb Sb Ni Sb Sb Ni Sb Sb Ni Sb Sb Ni Sb Sb Ni Sb Sb Ni Sb Sb Ni Sb Sb Ni Sb Sb Ni Sb Sb Ni Sb Sb Ni Sb Sb Ni Sb Sb Ni Sb Sb Ni Sb", "substrate_atoms": 84, "positions_from_the_learned_potential_A": [[-10.74, 2.07, 6.65], [-8.95, 1.04, 7.73], [-8.94, 1.03, 10.18], [-10.74, 2.07, 11.25], [-8.95, 1.03, 14.41], [-10.74, 2.07, 15.48], [-10.74, 2.07, 17.92], [-8.95, 1.03, 18.99], [-10.74, 2.07, 22.14], [-8.95, 1.03, 23.22], [-8.94, 1.02, 25.67], [-10.73, 2.06, 26.73], [-7.16, 2.07, 6.65], [-5.37, 1.04, 7.73], [-5.37, 1.03, 10.18], [-7.16, 2.07, 11.25], [-5.37, 1.03, 14.41], [-7.16, 2.07, 15.48], [-7.16, 2.07, 17.92], [-5.37, 1.03, 18.99], [-7.16, 2.07, 22.14], [-5.37, 1.04, 23.2], [-5.37, 1.04, 25.64], [-7.15, 2.06, 26.77], [-8.95, -1.03, 6.65], [-7.16, 4.13, 7.73], [-7.15, 4.13, 10.18], [-8.95, -1.03, 11.25], [-7.16, 4.13, 14.41], [-8.95, -1.03, 15.48], [-8.95, -1.03, 17.92], [-7.16, 4.13, 18.99], [-8.95, -1.03, 22.14], [-7.16, 4.13, 23.21], [-7.17, 4.11, 25.66], [-8.94, -1.04, 26.78], [-3.58, 2.07, 6.65], [-1.79, 1.04, 7.73], [-1.79, 1.03, 10.18], [-3.58, 2.07, 11.25], [-1.79, 1.03, 14.41], [-3.58, 2.07, 15.48], [-3.58, 2.07, 17.92], [-1.79, 1.03, 18.99], [-3.58, 2.07, 22.14], [-1.79, 1.03, 23.22], [-1.78, 1.02, 25.67], [-3.59, 2.05, 26.75], [-5.37, -1.03, 6.65], [-3.58, 4.13, 7.73], [-3.58, 4.13, 10.18], [-5.37, -1.03, 11.25], [-3.58, 4.13, 14.41], [-5.37, -1.03, 15.48], [-5.37, -1.03, 17.92], [-3.58, 4.13, 18.99], [-5.37, -1.03, 22.14], [-3.57, 4.13, 23.21], [-3.55, 4.12, 25.66], [-5.36, -1.04, 26.7], [-12.52, -1.03, 6.65], [-10.74, -2.06, 7.73], [-10.73, -2.07, 10.18], [-12.52, -1.03, 11.25], [-10.74, -2.07, 14.41], [-12.52, -1.03, 15.48], [-12.52, -1.03, 17.92], [-10.74, -2.07, 18.99], [-12.52, -1.03, 22.14], [-10.73, -2.06, 23.22], [-10.72, -2.06, 25.67], [-12.52, -1.02, 26.73], [-1.79, 5.17, 6.65], [-0.0, 4.13, 7.73], [-12.52, 1.03, 10.18], [-1.79, 5.16, 11.25], [-12.52, 1.03, 14.41], [-1.79, 5.16, 15.48], [-1.79, 5.16, 17.92], [-12.52, 1.03, 18.99], [-1.79, 5.16, 22.14], [-0.0, 4.13, 23.21], [-0.0, 4.14, 25.65], [-1.79, 5.16, 26.77], [-2.64, -0.07, 41.35], [-4.88, 0.19, 40.22], [-4.22, 4.02, 39.65], [-4.11, 1.05, 38.06], [-4.85, 3.31, 37.19], [-5.58, -0.62, 36.29], [-2.45, 0.15, 34.92], [-4.85, 0.22, 34.02], [-4.12, 4.16, 33.15], [-4.2, 0.96, 31.58], [-4.88, 3.3, 30.98], [-5.79, -0.83, 29.92], [-8.9, -1.62, 41.35], [-11.14, -1.36, 40.22], [-10.48, 2.47, 39.65], [-10.38, -0.5, 38.06], [-11.11, 1.76, 37.19], [-11.85, -2.17, 36.29], [-8.72, -1.4, 34.92], [-11.11, -1.34, 34.02], [-10.38, 2.6, 33.15], [-10.49, -0.63, 31.57], [-11.16, 1.73, 31.01], [-12.04, -2.42, 29.87], [-5.77, 2.25, 41.35], [-8.01, 2.51, 40.22], [-7.35, 0.15, 39.65], [-7.25, 3.38, 38.06], [-7.98, -0.56, 37.19], [-8.71, 1.7, 36.29], [-5.58, 2.48, 34.92], [-7.98, 2.54, 34.02], [-7.24, 0.27, 33.14], [-7.35, 3.24, 31.57], [-8.03, -0.59, 31.0], [-8.92, 1.48, 29.88], [-12.03, 0.7, 41.35], [-1.75, 4.06, 40.22], [-1.09, 1.69, 39.65], [-0.98, 4.93, 38.06], [-1.72, 0.99, 37.19], [-2.45, 3.25, 36.29], [-11.85, 0.92, 34.92], [-1.72, 4.09, 34.02], [-0.99, 1.83, 33.15], [-1.1, 4.81, 31.58], [-1.75, 0.97, 30.98], [-2.63, 3.05, 29.85]], "relaxed_positions_A": [[-10.74, 2.07, 6.65], [-8.95, 1.04, 7.73], [-8.94, 1.03, 10.18], [-10.74, 2.07, 11.25], [-8.95, 1.03, 14.41], [-10.74, 2.07, 15.48], [-10.74, 2.07, 17.92], [-8.95, 1.03, 18.99], [-10.74, 2.07, 22.14], [-8.94, 1.03, 23.22], [-8.94, 1.03, 25.66], [-10.74, 2.07, 26.71], [-7.16, 2.07, 6.65], [-5.37, 1.04, 7.73], [-5.37, 1.03, 10.18], [-7.16, 2.07, 11.25], [-5.37, 1.03, 14.41], [-7.16, 2.07, 15.48], [-7.16, 2.07, 17.92], [-5.37, 1.03, 18.99], [-7.16, 2.07, 22.14], [-5.37, 1.04, 23.2], [-5.38, 1.04, 25.62], [-7.15, 2.06, 26.73], [-8.95, -1.03, 6.65], [-7.16, 4.13, 7.73], [-7.15, 4.13, 10.18], [-8.95, -1.03, 11.25], [-7.16, 4.13, 14.41], [-8.95, -1.03, 15.48], [-8.95, -1.03, 17.92], [-7.16, 4.13, 18.99], [-8.95, -1.03, 22.14], [-7.16, 4.13, 23.21], [-7.18, 4.12, 25.65], [-8.95, -1.04, 26.75], [-3.58, 2.07, 6.65], [-1.79, 1.04, 7.73], [-1.79, 1.03, 10.18], [-3.58, 2.07, 11.25], [-1.79, 1.03, 14.41], [-3.58, 2.07, 15.48], [-3.58, 2.07, 17.92], [-1.79, 1.03, 18.99], [-3.58, 2.07, 22.14], [-1.79, 1.03, 23.21], [-1.79, 1.03, 25.65], [-3.59, 2.05, 26.7], [-5.37, -1.03, 6.65], [-3.58, 4.13, 7.73], [-3.58, 4.13, 10.18], [-5.37, -1.03, 11.25], [-3.58, 4.13, 14.41], [-5.37, -1.03, 15.48], [-5.37, -1.03, 17.92], [-3.58, 4.13, 18.99], [-5.37, -1.03, 22.14], [-3.57, 4.13, 23.21], [-3.55, 4.12, 25.64], [-5.36, -1.03, 26.66], [-12.52, -1.03, 6.65], [-10.74, -2.06, 7.73], [-10.73, -2.07, 10.18], [-12.52, -1.03, 11.25], [-10.74, -2.07, 14.41], [-12.52, -1.03, 15.48], [-12.52, -1.03, 17.92], [-10.74, -2.07, 18.99], [-12.52, -1.03, 22.14], [-10.73, -2.06, 23.21], [-10.73, -2.06, 25.65], [-12.53, -1.02, 26.72], [-1.79, 5.17, 6.65], [-0.0, 4.13, 7.73], [-12.52, 1.03, 10.18], [-1.79, 5.16, 11.25], [-12.52, 1.03, 14.41], [-1.79, 5.16, 15.48], [-1.79, 5.16, 17.92], [-12.52, 1.03, 18.99], [-1.79, 5.16, 22.14], [-0.0, 4.13, 23.21], [-0.01, 4.15, 25.64], [-1.79, 5.17, 26.75], [-2.64, -0.06, 41.41], [-4.88, 0.2, 40.28], [-4.22, 4.03, 39.71], [-4.11, 1.07, 38.13], [-4.85, 3.33, 37.25], [-5.58, -0.61, 36.35], [-2.44, 0.17, 34.99], [-4.84, 0.23, 34.1], [-4.1, 4.17, 33.19], [-4.21, 0.95, 31.64], [-4.89, 3.28, 31.04], [-5.8, -0.85, 30.0], [-8.9, -1.61, 41.41], [-11.14, -1.35, 40.28], [-10.48, 2.48, 39.71], [-10.37, -0.48, 38.13], [-11.11, 1.78, 37.25], [-11.84, -2.16, 36.35], [-8.71, -1.38, 34.98], [-11.11, -1.33, 34.09], [-10.36, 2.61, 33.18], [-10.51, -0.65, 31.62], [-11.17, 1.7, 31.06], [-12.05, -2.45, 29.94], [-5.77, 2.27, 41.41], [-8.01, 2.53, 40.28], [-7.35, 0.16, 39.71], [-7.24, 3.39, 38.13], [-7.98, -0.55, 37.25], [-8.71, 1.71, 36.35], [-5.57, 2.5, 34.99], [-7.98, 2.54, 34.09], [-7.23, 0.29, 33.18], [-7.36, 3.23, 31.63], [-8.05, -0.61, 31.05], [-8.93, 1.45, 29.95], [-12.03, 0.72, 41.41], [-1.74, 4.08, 40.28], [-1.08, 1.71, 39.71], [-0.98, 4.94, 38.13], [-1.71, 1.0, 37.25], [-2.45, 3.26, 36.35], [-11.84, 0.94, 34.99], [-1.72, 4.1, 34.1], [-0.97, 1.84, 33.18], [-1.1, 4.8, 31.64], [-1.76, 0.96, 31.03], [-2.63, 3.04, 29.93]], "largest_force_eV_per_A": 0.012}, "run_times": ["structure search with the learned potential PET-MAD and D3 (132 atoms): 140 s on 16 vCPUs (AMD EPYC).", "r²SCAN+rVV10 potentials and edges of a bulk crystal in our DFT code (8 atoms): 5 s on 16 vCPUs (AMD EPYC).", "HSE06 band edges of a bulk crystal in our DFT code (8 atoms): 5 s on 16 vCPUs (AMD EPYC).", "r²SCAN+rVV10 relaxation of a slab in our DFT code, 3 runs (48 to 132 atoms): 50 to 836 s each on 16 vCPUs (AMD EPYC, Intel Xeon).", "r²SCAN+rVV10 single point of a slab in our DFT code (132 atoms): 238 s on 60 vCPUs (Intel Xeon).", "r²SCAN+rVV10 single point of a slab in our DFT code, 2 runs (48 to 84 atoms): 66 to 132 s each on 16 vCPUs (AMD EPYC, Intel Xeon)."]}